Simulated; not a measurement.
{"series": "The (001) films of IrSi (MnP type) with both faces ending in Si that, as cut, lies 0.89 Å above the next layer, of Ir", "what_changes": "the thickness", "about": "These values are gathered from the members' own records, and the series may have further members that aren't given here. A pair of members is compared in the methods that have both. The methods disagree on it if two put it in opposite orders, each by more than any stated margin, and it's otherwise too close to tell if one is within that margin. Signs are counted likewise. A percentage is null where the mean size is within the margin. Agreement between methods doesn't show that they're right.", "quantities": [{"quantity": "the ballistic conductance per area along [010], in 1/(fΩ m²)", "methods_and_checks": ["Plane-wave DFT in VASP, for perfect, free-standing cuts through the crystal, relaxed in r²SCAN in their shortest repeat, and scaled to each other method's lattice. PBEsol+SOC has spin–orbit coupling. Sizes are nominal. The ballistic conductance counts the open channels at 300 K, and isn't a resistivity. It hasn't been checked against measurements."], "members": [{"member": "0.63 nm, of Ir4Si4", "note": "In PBEsol+SOC the conductance changes by over half within 0.1 eV of the chemical potential, so a small error in the levels would move it much.", "r²SCAN": 0.441, "PBEsol": 0.486, "RPBE": 0.469, "PBEsol+SOC": 0.424}, {"member": "1.26 nm, of Ir8Si8", "r²SCAN": 0.667, "PBEsol": 0.7, "RPBE": 0.666, "PBEsol+SOC": 0.667}, {"member": "1.88 nm, of Ir12Si12", "r²SCAN": 0.624, "PBEsol": 0.651, "RPBE": 0.615, "PBEsol+SOC": 0.624}, {"member": "3.14 nm, of Ir20Si20", "r²SCAN": 0.644, "PBEsol": 0.664, "RPBE": 0.638, "PBEsol+SOC": 0.65}], "agreement": {"margin": 0.02, "all methods": {"on_each_member's_sign": {"agree": 4, "disagree": 0}, "on_each_pair's_order": {"agree": 4, "disagree": 0, "too_close_to_tell": 2}}, "PBEsol against r²SCAN": {"on_each_member's_sign": {"agree": 4, "disagree": 0}, "on_each_pair's_order": {"agree": 5, "disagree": 0, "too_close_to_tell": 1}, "mean_difference": 0.0312, "mean_absolute_difference_as_percent_of_the_mean_size": 5.3, "mean_absolute_difference_in_changes_between_members_as_percent_of_their_mean_size": 11.6}, "RPBE against r²SCAN": {"on_each_member's_sign": {"agree": 4, "disagree": 0}, "on_each_pair's_order": {"agree": 5, "disagree": 0, "too_close_to_tell": 1}, "mean_difference": 0.003, "mean_absolute_difference_as_percent_of_the_mean_size": 1.9, "mean_absolute_difference_in_changes_between_members_as_percent_of_their_mean_size": 16.6}, "PBEsol+SOC against r²SCAN": {"on_each_member's_sign": {"agree": 4, "disagree": 0}, "on_each_pair's_order": {"agree": 4, "disagree": 0, "too_close_to_tell": 2}, "mean_difference": -0.00275, "mean_absolute_difference_as_percent_of_the_mean_size": 1.0, "mean_absolute_difference_in_changes_between_members_as_percent_of_their_mean_size": 9.9}}}, {"quantity": "the ballistic conductance per area along [100], in 1/(fΩ m²)", "methods_and_checks": ["Plane-wave DFT in VASP, for perfect, free-standing cuts through the crystal, relaxed in r²SCAN in their shortest repeat, and scaled to each other method's lattice. PBEsol+SOC has spin–orbit coupling. Sizes are nominal. The ballistic conductance counts the open channels at 300 K, and isn't a resistivity. It hasn't been checked against measurements."], "members": [{"member": "0.63 nm, of Ir4Si4", "note": "In PBEsol+SOC the conductance changes by over half within 0.1 eV of the chemical potential, so a small error in the levels would move it much.", "r²SCAN": 0.213, "PBEsol": 0.216, "RPBE": 0.215, "PBEsol+SOC": 0.207}, {"member": "1.26 nm, of Ir8Si8", "r²SCAN": 0.174, "PBEsol": 0.186, "RPBE": 0.188, "PBEsol+SOC": 0.2}, {"member": "1.88 nm, of Ir12Si12", "r²SCAN": 0.154, "PBEsol": 0.16, "RPBE": 0.157, "PBEsol+SOC": 0.167}, {"member": "3.14 nm, of Ir20Si20", "r²SCAN": 0.14, "PBEsol": 0.147, "RPBE": 0.146, "PBEsol+SOC": 0.154}], "agreement": {"margin": 0.006, "all methods": {"on_each_member's_sign": {"agree": 4, "disagree": 0}, "on_each_pair's_order": {"agree": 6, "disagree": 0}}, "PBEsol against r²SCAN": {"on_each_member's_sign": {"agree": 4, "disagree": 0}, "on_each_pair's_order": {"agree": 6, "disagree": 0}, "mean_difference": 0.007, "mean_absolute_difference_as_percent_of_the_mean_size": 4.1, "mean_absolute_difference_in_changes_between_members_as_percent_of_their_mean_size": 11.7}, "RPBE against r²SCAN": {"on_each_member's_sign": {"agree": 4, "disagree": 0}, "on_each_pair's_order": {"agree": 6, "disagree": 0}, "mean_difference": 0.00625, "mean_absolute_difference_as_percent_of_the_mean_size": 3.7, "mean_absolute_difference_in_changes_between_members_as_percent_of_their_mean_size": 16.3}, "PBEsol+SOC against r²SCAN": {"on_each_member's_sign": {"agree": 4, "disagree": 0}, "on_each_pair's_order": {"agree": 6, "disagree": 0}, "mean_difference": 0.0118, "mean_absolute_difference_as_percent_of_the_mean_size": 8.7, "mean_absolute_difference_in_changes_between_members_as_percent_of_their_mean_size": 40.6}}}, {"quantity": "the excess energy over the bulk and any surplus element, for the nominal surface, as a mean of both faces, in J/m²", "methods_and_checks": ["Plane-wave DFT in VASP, for perfect, free-standing cuts through the crystal, relaxed in r²SCAN in their shortest repeat, and scaled to each other method's lattice. PBEsol+SOC has spin–orbit coupling. Sizes are nominal. The ballistic conductance counts the open channels at 300 K, and isn't a resistivity. It hasn't been checked against measurements."], "members": [{"member": "0.63 nm, of Ir4Si4", "note": "In PBEsol+SOC the conductance changes by over half within 0.1 eV of the chemical potential, so a small error in the levels would move it much.", "r²SCAN": 2.31, "PBEsol": 2.41, "RPBE": 1.9}, {"member": "1.26 nm, of Ir8Si8", "r²SCAN": 2.39, "PBEsol": 2.48, "RPBE": 1.98}, {"member": "1.88 nm, of Ir12Si12", "r²SCAN": 2.38, "PBEsol": 2.48, "RPBE": 1.98}, {"member": "3.14 nm, of Ir20Si20", "r²SCAN": 2.38, "PBEsol": 2.48, "RPBE": 1.98}], "agreement": {"margin": 0.03, "all methods": {"on_each_member's_sign": {"agree": 4, "disagree": 0}, "on_each_pair's_order": {"agree": 3, "disagree": 0, "too_close_to_tell": 3}}, "PBEsol against r²SCAN": {"on_each_member's_sign": {"agree": 4, "disagree": 0}, "on_each_pair's_order": {"agree": 3, "disagree": 0, "too_close_to_tell": 3}, "mean_difference": 0.0975, "mean_absolute_difference_as_percent_of_the_mean_size": 4.1, "mean_absolute_difference_in_changes_between_members_as_percent_of_their_mean_size": 12.5}, "RPBE against r²SCAN": {"on_each_member's_sign": {"agree": 4, "disagree": 0}, "on_each_pair's_order": {"agree": 3, "disagree": 0, "too_close_to_tell": 3}, "mean_difference": -0.405, "mean_absolute_difference_as_percent_of_the_mean_size": 17.1, "mean_absolute_difference_in_changes_between_members_as_percent_of_their_mean_size": 16.7}}}]}